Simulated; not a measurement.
{"series": "Adsorption of HF on rutile SnO₂(110), beyond DFT", "what_changes": "how the surface is ended", "about": "These values are gathered from the members' own records, and the series may have further members that aren't given here. A pair of members is compared in the methods that have both. The methods disagree on it if two put it in opposite orders, each by more than any stated margin, and it's otherwise too close to tell if one is within that margin. Signs are counted likewise. A percentage is null where the mean size is within the margin. Agreement between methods doesn't show that they're right.", "quantities": [{"quantity": "adsorption energy, in eV", "methods_and_checks": ["Plane-wave PAW DFT, with one adsorbate in a periodic slab's cell. A learned potential proposed the poses, r²SCAN+rVV10 relaxed the best, and the other functionals took its lowest structure, which they relaxed again on metals and left as it was elsewhere, so another form may be lower in them. Each value is for the lowest structure found in which the adsorbate stays whole, counted from the clean slab and the free adsorbate, and is negative for binding. A member that reacted in every start, or in effect in its lowest structure, is missing. Reactions weren't searched for and no barrier was calculated, so a member with no remark on a lower product may be only metastable too. Members can also differ in their cell, as each one's coverage shows, and unlike surfaces in their slab's thickness and in how fully they're ended. The methods beyond DFT are single points on r²SCAN+rVV10's structures. The RPA takes the whole slab and PBEsol's orbitals, and rSE adds renormalised single excitations. A CCSD(T)-corrected value is RPA+rSE's on the slab, or failing that r²SCAN+rVV10's, plus CCSD(T)'s difference from it on a capped cluster."], "members": [{"member": "fluorinated rutile SnO₂(110), with 4.7 terminal F and 4.7 bridging F per nm²", "note": "0.8 per nm²; hydrogen-bonded; in r²SCAN+rVV10 its class is unchecked against measurements; in RPA+rSE its class is unchecked against measurements", "RPA+rSE": -0.43, "RPA": -0.31, "r²SCAN+rVV10": -0.48, "rev-vdW-DF2": -0.34, "RPBE-D3": -0.25, "HSE06-D3": -0.37, "ωB97M-V": -0.43}, {"member": "hydroxylated rutile SnO₂(110), with 4.7 terminal OH and 4.7 bridging OH per nm²", "note": "0.8 per nm²; H bonded to the surface's O at 1.25 Å, hydrogen-bonded, with 1 F–H bond much stretched; in r²SCAN+rVV10 its class is unchecked against measurements; its own record has a doubt; in RPA+rSE its class is unchecked against measurements", "RPA+rSE": -0.62, "RPA": -0.52, "r²SCAN+rVV10": -0.75, "rev-vdW-DF2": -0.63, "RPBE-D3": -0.5, "HSE06-D3": -0.7, "ωB97M-V": -0.65}], "agreement": {"margin": 0.05, "all methods": {"on_each_member's_sign": {"agree": 2, "disagree": 0}, "on_each_pair's_order": {"agree": 1, "disagree": 0}}, "RPA against RPA+rSE": {"on_each_member's_sign": {"agree": 2, "disagree": 0}, "on_each_pair's_order": {"agree": 1, "disagree": 0}, "mean_difference": 0.11, "mean_absolute_difference_as_percent_of_the_mean_size": 21.0, "mean_absolute_difference_in_changes_between_members_as_percent_of_their_mean_size": 10.5}, "r²SCAN+rVV10 against RPA+rSE": {"on_each_member's_sign": {"agree": 2, "disagree": 0}, "on_each_pair's_order": {"agree": 1, "disagree": 0}, "mean_difference": -0.09, "mean_absolute_difference_as_percent_of_the_mean_size": 17.1, "mean_absolute_difference_in_changes_between_members_as_percent_of_their_mean_size": 42.1}, "rev-vdW-DF2 against RPA+rSE": {"on_each_member's_sign": {"agree": 2, "disagree": 0}, "on_each_pair's_order": {"agree": 1, "disagree": 0}, "mean_difference": 0.04, "mean_absolute_difference_as_percent_of_the_mean_size": 9.5, "mean_absolute_difference_in_changes_between_members_as_percent_of_their_mean_size": 52.6}, "RPBE-D3 against RPA+rSE": {"on_each_member's_sign": {"agree": 2, "disagree": 0}, "on_each_pair's_order": {"agree": 1, "disagree": 0}, "mean_difference": 0.15, "mean_absolute_difference_as_percent_of_the_mean_size": 28.6, "mean_absolute_difference_in_changes_between_members_as_percent_of_their_mean_size": 31.6}, "HSE06-D3 against RPA+rSE": {"on_each_member's_sign": {"agree": 2, "disagree": 0}, "on_each_pair's_order": {"agree": 1, "disagree": 0}, "mean_difference": -0.01, "mean_absolute_difference_as_percent_of_the_mean_size": 13.3, "mean_absolute_difference_in_changes_between_members_as_percent_of_their_mean_size": 73.7}, "ωB97M-V against RPA+rSE": {"on_each_member's_sign": {"agree": 2, "disagree": 0}, "on_each_pair's_order": {"agree": 1, "disagree": 0}, "mean_difference": -0.015, "mean_absolute_difference_as_percent_of_the_mean_size": 2.9, "mean_absolute_difference_in_changes_between_members_as_percent_of_their_mean_size": 15.8}}}]}